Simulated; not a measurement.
{"formula": "La6TcBr10", "space_group": "P-1", "property": "Bader charges", "method": {"name": "r²SCAN+rVV10, with Bader's analysis of the density", "program": "our DFT code", "known_error": "In our tests on over 100 crystals, our DFT code's and VASP's mean charges of an element differed by 0.01 e in the median, and by about 0.3 e at most, in perchlorates, where our DFT code's match a calculation with all the electrons."}, "notes": ["Sites are numbered by element in the order of the structure's list, and are given only where an element's atoms differ by 0.05 e or more.", "A Bader charge is not an oxidation state: in a salt it's usually smaller, and in an alloy it also counts how the atoms share the space.", "Our own script averages the atoms' charges, and gives any maximum of the density on a bond between two like atoms of a non-metal or metalloid to those atoms.", "The remaining notes are on the crystal's structure and ground state.", "r²SCAN+rVV10 can choose the wrong magnetic order, or give one to a crystal that really has none."], "caution": "The crystal's structure or ground state is in some doubt; see the notes after the results.", "structure": {"cell": {"a": 7.716, "b": 9.513, "c": 9.613, "alpha": 111.59, "beta": 108.01, "gamma": 97.4}, "sites": [["La", "2i", 0.0111, 0.8871, 0.6851], ["La", "2i", 0.1286, 0.7521, 0.0443], ["La", "2i", 0.3783, 0.1982, 0.1527], ["Tc", "1a", 0, 0, 0], ["Br", "2i", 0.1024, 0.8365, 0.3724], ["Br", "2i", 0.1822, 0.6247, 0.723], ["Br", "2i", 0.266, 0.4593, 0.0727], ["Br", "2i", 0.3935, 0.291, 0.4865], ["Br", "2i", 0.4426, 0.0761, 0.8233]], "relaxed_in": "r²SCAN+rVV10", "starting_structure": "a guess, made by putting other elements into another crystal's structure, and relaxing or resizing it with learned potentials"}, "values": {"mean_charges_e": {"La": 1.59, "Tc": -2.17, "Br": -0.74}, "charges_of_unlike_sites_e": {"Br1": -0.74, "Br2": -0.74, "Br3": -0.74, "Br4": -0.71, "Br5": -0.76}, "mean_basin_volumes_Å3": {"La": 24.3, "Tc": 34.9, "Br": 40.8}}, "ground_state": {"method": "r²SCAN+rVV10", "program": "our DFT code", "energy_above_hull_meV_per_atom": 0, "magnetic_order": "antiferromagnetic"}, "notes_on_the_results": {"notes": ["The remaining notes are on the crystal's structure and ground state.", "Where a spin is spread over several atoms, as here, the gap in r²SCAN+rVV10 was typically about half of HSE06's in our tests."]}, "run_times": {"this_property": ["Our DFT code, r²SCAN+rVV10 single point with Bader charges (34 atoms, 48 k-points, spin-polarised): 4.2 min on 16 vCPUs (Intel Xeon)."]}}